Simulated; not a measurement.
{"property": "ideal tensile strength", "host": "TiN", "host_structure": "rock-salt", "load": "tension along [1 0 0]", "guest": "Mn on 1 of 8 Ti sites", "cell": "Ti7MnN8", "series": ["The ideal strength of rock-salt TiN in tension along [1 0 0], with a guest on 1 of 8 Ti sites", "The ideal strength of rock-salt TiN in tension along [1 0 0], by its share of Mn on Ti sites"], "definition": "The crystal is stretched along [1 0 0], which is z, with its atoms and the other five stresses relaxed. The x axis is along [0 1 0]. The guests form an ordered, neutral superlattice, whether or not so much would dissolve. Its planes of guests can set the peak, so a random solution's strength may be quite different. The ideal strength is the first peak of the true stress against the engineering strain, along a path that keeps the cell's periodicity and the symmetry that the load leaves. It is an upper bound for a crystal with no defects, and real ones usually fail far below it.", "method": "r²SCAN, PBEsol and RPBE each relaxed the crystal and followed its own path, in VASP 6.6.1 (a patched build), in a cell of 16 atoms with 729 k-points and Methfessel–Paxton smearing of 0.2 eV. All values are from plane waves to 600 eV and the PAW datasets Ti_sv_GW, Mn_sv_GW and N_GW_new. Stresses were corrected for the basis's Pulay stress. An optimiser of ours relaxed whatever the load's symmetry leaves free, until what was left should change the stress by about 1% or 0.02 GPa, though a point, even the peak, can be some 6% high where the crystal is about to give way. The highest point was then nudged, within that symmetry, and relaxed again more tightly. A fall of under 2% or 0.12 GPa isn't counted as a peak. The peak is the highest calculated point, so its strain can be off by half a step, and its stress can be about 2% low. The runs had collinear spin, from a moment on the guest. With no load, the cell was also relaxed from a shake, which found nothing over 0.015 eV lower. The pure host that it's compared with was followed in the same supercell, with only the symmetry of the guest's site, so that it too can give way by a soft phonon that those allow. The pure host's path, on its own usual k-mesh, was tested near its highest stress, and further back if it was unstable there. The test took the phonons by finite displacements (Phonopy), at the 16 wavevectors of a supercell of 32 atoms with 216 k-points, and long waves in every direction from the elastic constants under that stress. It misses instabilities at other wavevectors, and any that has healed by that strain. Wavevectors are in the conventional cell's reciprocal vectors. There is no spin–orbit coupling, zero-point motion or temperature.", "known_errors": "Values of this sort haven't been checked against measurements. In a sample of cases, a finer k-mesh with less smearing moved most peaks by under 1%, but several metals' by up to 7%. Where a curve pauses, the mesh can also decide whether that pause counts as the first peak, and so change the value severalfold. Single points in a second code, our DFT code, on the same structures gave most peak stresses within 2%, and all over 1 GPa within 6%. A metal's first slope is less certain than its peak. In tests of a metal with a guest, the finer mesh moved changes from the pure host of under 20% by up to 2 percentage points, so a smaller change means little.", "peak_stress_GPa": {"r2SCAN": 30.6, "PBEsol": 30.2, "RPBE": 23.7}, "agreement": "The methods span 6.9 GPa, or 24% of their mean size.", "strain_at_the_peak_percent": {"r2SCAN": 15.0, "PBEsol": 16.2, "RPBE": 15.0}, "how_the_path_ends": {"r2SCAN, PBEsol and RPBE": "The stress passes through a smooth peak."}, "earlier_instability": "Whether a distortion that the path forbids sets in earlier wasn't tested. In r²SCAN, in the pure host, the path becomes unstable at about 7.6% strain and 28.1 GPa, which is 83% of its highest stress of 34.1 in its own cell, by a soft phonon at q = (0.5, 0, -0.5). So the guest's cell may not reach its peak either.", "pure_host_peak_stress_on_the_same_k_points_GPa": {"r2SCAN": 34.0, "PBEsol": 35.5, "RPBE": 28.3}, "change_from_the_pure_host_percent": {"r2SCAN": -10.0, "PBEsol": -15.1, "RPBE": -16.5}, "agreement_on_the_change": "The methods agree on the sign. They span 6.5 percentage points, or 47% of their mean size.", "unstrained_crystal": {"space_group": "Fm-3m (225)", "conventional_cell_to_which_the_indices_refer_as_a_mean_over_the_supercell": {"r2SCAN": {"a_ang": 4.245}, "PBEsol": {"a_ang": 4.197}, "RPBE": {"a_ang": 4.282}}, "volume_that_the_guest_adds_good_to_about_1_r2SCAN_ang3": 1.4, "guest_moment_r2SCAN_muB": 3.93, "structure_r2SCAN": {"cell_ang": [[4.245, 4.245, 0.0], [-4.245, 0.0, 4.245], [0.0, -4.245, 4.245]], "atoms_ang": ["N 2.122 2.122 2.122", "Ti 2.122 0.000 2.122", "N 0.000 -2.078 4.245", "Ti 0.000 2.122 2.122", "N -2.078 0.000 4.245", "Ti -2.122 -2.122 4.245", "N 0.000 0.000 6.322", "Ti 2.122 2.122 0.000", "N 0.000 0.000 2.167", "Ti 0.000 -2.122 2.122", "N 2.078 0.000 4.245", "Ti -2.122 0.000 2.122", "N 0.000 2.078 4.245", "Ti 0.000 0.000 4.245", "N -2.122 -2.122 6.367", "Mn 0.000 0.000 0.000"]}}, "path_r2SCAN": {"columns": ["strain_percent", "stress_GPa", "energy_meV_per_atom", "volume_change_percent", "strain_along_x_percent", "strain_along_y_percent", "the_Mn–N_bond_that_stretches_most_ang", "moment_muB_per_cell"], "rows": ["0.0 | 0.01 | 0.0 | 0.0 | 0.0 | 0.0 | 2.167 | 3.67", "1.0 | 4.59 | 1.4 | 0.6 | -0.2 | -0.2 | 2.193 | 3.67", "2.5 | 10.5 | 8.3 | 1.5 | -0.5 | -0.5 | 2.234 | 3.66", "5.0 | 18.4 | 29.9 | 3.1 | -0.9 | -0.9 | 2.304 | 3.66", "7.5 | 24.0 | 61.1 | 4.6 | -1.3 | -1.3 | 2.373 | 3.67", "10.0 | 27.8 | 98.8 | 6.3 | -1.7 | -1.7 | 2.443 | 3.62", "12.5 | 29.9 | 140.4 | 7.9 | -2.1 | -2.1 | 2.514 | 3.5", "15.0 | 30.6 | 183.7 | 9.4 | -2.4 | -2.4 | 2.587 | 3.3", "17.5 | 30.4 | 227.1 | 11.0 | -2.8 | -2.8 | 2.662 | 3.11", "20.0 | 29.4 | 269.3 | 12.6 | -3.2 | -3.2 | 2.739 | 2.99"]}, "path_PBEsol_strain_percent_and_stress_GPa": "0.0 -0.01; 1.0 3.75; 2.5 8.64; 5.0 16.4; 7.5 22.6; 10.0 26.7; 12.5 29.0; 15.0 30.0; 16.2 30.2; 17.5 30.0; 20.0 29.3", "path_RPBE_strain_percent_and_stress_GPa": "0.0 0.02; 1.0 3.56; 2.5 8.34; 5.0 14.7; 7.5 19.4; 10.0 22.2; 12.5 23.3; 15.0 23.7; 17.5 23.5; 20.0 22.5", "at_the_highest_stress_r2SCAN": {"space_group": "I4/mmm (139)", "stresses_xx_yy_zz_yz_xz_xy_GPa_tension_positive": [0.01, 0.01, 30.6, 0.0, 0.0, 0.0], "bonds_in_the_cell_with_their_lengths_unstrained_and_here_ang": ["2 Mn–N: 2.17 to 2.59", "12 Ti–N: 2.12 to 2.44", "2 Ti–N: 2.08 to 2.29", "4 Ti–N: 2.08 to 2.05", "8 Ti–N: 2.12 to 2.08", "16 Ti–N: 2.12 to 2.07", "4 Mn–N: 2.17 to 2.09"], "structure": {"cell_ang": [[4.141, 4.141, 0.0], [-4.141, 0.0, 4.881], [0.0, -4.141, 4.881]], "atoms_ang": ["N 2.070 2.070 2.441", "Ti 2.070 0.000 2.441", "N 0.000 -2.052 4.881", "Ti 0.000 2.070 2.441", "N -2.052 0.000 4.881", "Ti -2.070 -2.070 4.881", "N 0.000 0.000 7.175", "Ti 2.070 2.070 0.000", "N 0.000 0.000 2.587", "Ti 0.000 -2.070 2.441", "N 2.052 0.000 4.881", "Ti -2.070 0.000 2.441", "N 0.000 2.052 4.881", "Ti 0.000 0.000 4.881", "N -2.070 -2.070 7.322", "Mn 0.000 0.000 0.000"]}}, "run_times": ["r²SCAN relaxation of the crystal, in VASP, 2 runs (2 atoms): 29 to 165 s each on 16 vCPUs (AMD EPYC).", "r²SCAN relaxations of the crystal with its guest, in VASP (16 atoms): 6,277 s on 32 vCPUs (AMD EPYC).", "r²SCAN relaxations along the path, in VASP, 10 runs (16 atoms): 751 to 3,123 s each on 32 vCPUs (AMD EPYC, Intel Xeon).", "r²SCAN relaxations along the path, in VASP (2 atoms): 440 s on 16 vCPUs (AMD EPYC).", "r²SCAN phonons and stiffness of the unstrained crystal, in VASP (32 atoms): 1,745 s on 32 vCPUs (AMD EPYC).", "r²SCAN phonons and stiffness of the strained crystal, in VASP, 3 runs (32 atoms): 2,077 to 3,383 s each on 32 vCPUs (AMD EPYC, Intel Xeon).", "r²SCAN relaxation of the crystal, in VASP (16 atoms): 122 s on 32 vCPUs (AMD EPYC).", "PBEsol relaxation of the crystal, in VASP, 2 runs (16 atoms): 198 to 995 s each on 32 vCPUs (AMD EPYC).", "PBEsol relaxations along the path, in VASP, 8 runs (16 atoms): 728 to 1,599 s each on 32 vCPUs (AMD EPYC, Intel Xeon).", "RPBE relaxation of the crystal, in VASP, 2 runs (16 atoms): 113 to 849 s each on 32 vCPUs (AMD EPYC, Intel Xeon).", "RPBE relaxations along the path, in VASP, 8 runs (16 atoms): 697 to 1,544 s each on 32 vCPUs (AMD EPYC, Intel Xeon)."]}